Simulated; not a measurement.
{"formula": "BaCa6O(AsO4)4", "space_group": "R-3m", "property": "Bader charges", "method": {"name": "r²SCAN, with Bader's analysis of the density", "program": "our DFT code", "known_error": "In our tests on over 100 crystals, our DFT code's and VASP's mean charges of an element differed by 0.01 e in the median, and by about 0.3 e at most, in perchlorates, where our DFT code's match a calculation with all the electrons."}, "notes": ["Sites are numbered by element in the order of the structure's list, and are given only where an element's atoms differ by 0.05 e or more.", "A Bader charge is not an oxidation state: in a salt it's usually smaller, and in an alloy it also counts how the atoms share the space.", "Our own script averages the atoms' charges, and gives any maximum of the density on a bond between two like atoms of a non-metal or metalloid to those atoms.", "The remaining notes are on the crystal's structure and ground state.", "The gap in r²SCAN is typically 20 to 30% too narrow, by our tests."], "structure": {"cell": {"a": 7.249, "c": 25.952}, "sites": [["Ba", "3a", 0, 0, 0], ["Ca", "18h", 0.1535, 0.8465, 0.4373], ["As", "6c", 0, 0, 0.1343], ["As", "6c", 0, 0, 0.3171], ["O", "3b", 0, 0, 0.5], ["O", "6c", 0, 0, 0.1995], ["O", "6c", 0, 0, 0.383], ["O", "18h", 0.1252, 0.8748, 0.707], ["O", "18h", 0.1277, 0.8723, 0.116]], "relaxed_in": "r²SCAN", "starting_structure": "a guess, made by putting other elements into another crystal's structure, and relaxing or resizing it with learned potentials"}, "values": {"mean_charges_e": {"Ba": 1.71, "Ca": 1.63, "As": 2.8, "O": -1.33}, "charges_of_unlike_sites_e": {"O1": -1.49, "O2": -1.35, "O3": -1.34, "O4": -1.31, "O5": -1.32}, "mean_basin_volumes_Å3": {"Ba": 25.1, "Ca": 11.9, "As": 7.7, "O": 15.7}}, "ground_state": {"method": "r²SCAN", "program": "our DFT code", "energy_above_hull_meV_per_atom": 0, "magnetic_order": "none"}, "run_times": {"this_property": ["Our DFT code, r²SCAN single point with Bader charges (28 atoms, 108 k-points): 32 s on 4 vCPUs (AMD EPYC)."]}}